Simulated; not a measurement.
{"title": "Ordered monolayers of R–PO(OH)₂ (R = biphenyl-4-yl) on bare RuAl(110)", "method": "Plane-wave PAW DFT in VASP 6.6.1, at 0 K with no vibrations. rev-vdW-DF2 relaxed the structures, and r²SCAN+rVV10, optB88-vdW and BEEF-vdW are single points on those. The three vdW-DFs use VASP's recommended PAW datasets at 500 eV, and r²SCAN+rVV10 harder ones at 600 eV. The single points have real-space projectors, a dipole correction and on a metal a finer mesh of k-points than the relaxations. Smearing is Gaussian, of 0.15 eV on a metal and otherwise 0.03, and energies are extrapolated to none. At each density, rigid molecules with extended chains were packed from random starts, the learned potential PET-MAD-S with D3 relaxed and varied the best of those, and DFT relaxed the lowest few. The free molecule is the lowest of up to four conformers, with its chain extended. A second search on the potential began from the lowest arrangements of the heads and their protons that it had found with ethyl tails.", "known_errors": "This kind of calculation missed our marks against measured monolayers, each of which was compared at its measured density, or else at the one with the lowest energy per molecule. For 33 layers the change of work function was off by 0.5 to 0.6 eV (69 to 87%, by the functional), mostly too negative, which is about as poor as guessing one value. Only 8 of those were measured from a clean face, and there rev-vdW-DF2 was off by 0.4 eV (56%). The tilts of 22 were off by 23° (109%), mostly too large. The thicknesses of 13 were off by 18%, and the densities of 18 by 19%, both mostly too small. The energies are unchecked. A second, harder search of 55 random layers found a packing over 0.1 eV lower for 3 of them, by up to 0.3 eV (16%). It moved their changes of work function, which depend strongly on the packing, by about 0.14 eV (12%) on average, and by up to 1.6 eV. Finer k-points moved 16 layers' energies by at most 0.02 eV (0.3% on average). The layer is a perfect crystal with at most three molecules in its cell, on a flat face. So small a cell can space the heads unevenly, which overstates a layer's crowding. A real layer has disordered chains, domains and pinholes, and may rebuild the face, as thiolates do on Cu, Ag and Au by binding adatoms. The search started from the stated form of the head, with acidic protons free to move, so another form may be lower. No barrier to forming the layer, or to its falling apart, was calculated. The energies leave out the entropy that a gas loses on binding, and any solvent, so they don't by themselves say which density forms. ", "face": {"name": "bare RuAl(110)", "made": "The slab was cut from the bulk crystal, with 4 atomic layers. The lowest 2 are held at the bulk's places. It keeps the lattice constants of r²SCAN+rVV10, and was relaxed again in each layer's own cell.", "caveat": "In r²SCAN+rVV10 this slab is slightly lower with weak magnetic moments, which may be an artefact of the functional."}, "molecule": {"formula": "C₁₂H₁₁O₃P", "smiles": "OP(=O)(O)c1ccc(cc1)c1ccccc1", "R": "biphenyl-4-yl"}, "equation": "R–PO(OH)₂ → RPO₃H* + ½ H₂", "notation": "* marks what is on the face, and a negative energy is downhill from the clean face and the gas. A tilt is from the face's normal, and the thickness runs from the clean face's highest atom to each molecule's highest, both other than H, and is averaged over the cell's molecules. The change of work function is that of the vacuum level over the face, against that under the slab.", "layers": [{"molecules_per_nm²": 3.99, "area_per_molecule_Å²": 25.1, "molecules_in_the_cell": 2, "k_points": "7×5", "energy_of_the_equation_per_molecule_eV": {"rev-vdW-DF2": -2.56, "r²SCAN+rVV10": -2.69, "optB88-vdW": -2.88, "BEEF-vdW": -2.0}, "energy_per_area_in_rev-vdW-DF2_eV_per_nm²": -10.2, "change_of_work_function_eV": {"rev-vdW-DF2": -2.25, "r²SCAN+rVV10": -2.28, "optB88-vdW": -2.21, "BEEF-vdW": -2.11}, "work_function_of_the_clean_slab_eV": {"rev-vdW-DF2": 4.94, "r²SCAN+rVV10": 4.81, "optB88-vdW": 4.91, "BEEF-vdW": 4.91}, "tilt_of_each_tail_degrees": [14, 14], "thickness_Å": 11.4, "each_molecule's_bonds_to_the_face_Å": ["O–Al 2.07, O–Ru 2.21, O–Ru 2.32", "O–Al 2.07, O–Ru 2.21, O–Ru 2.32"], "packings_relaxed_with_the_potential": 238, "DFT's_other_packings_above_it_eV_per_molecule": [0.01, 0.03, 0.06, 0.07]}, {"molecules_per_nm²": 3.19, "area_per_molecule_Å²": 31.3, "molecules_in_the_cell": 2, "k_points": "5×6", "energy_of_the_equation_per_molecule_eV": {"rev-vdW-DF2": -2.57, "r²SCAN+rVV10": -2.71, "optB88-vdW": -2.94, "BEEF-vdW": -2.05}, "energy_per_area_in_rev-vdW-DF2_eV_per_nm²": -8.2, "change_of_work_function_eV": {"rev-vdW-DF2": -1.68, "r²SCAN+rVV10": -1.75, "optB88-vdW": -1.65, "BEEF-vdW": -1.59}, "work_function_of_the_clean_slab_eV": {"rev-vdW-DF2": 4.95, "r²SCAN+rVV10": 4.81, "optB88-vdW": 4.92, "BEEF-vdW": 4.91}, "tilt_of_each_tail_degrees": [46, 47], "thickness_Å": 9.4, "each_molecule's_bonds_to_the_face_Å": ["O–Al 1.95, O–Ru 2.28, O–Ru 2.46", "O–Al 1.92, O–Al 1.94, O–Ru 2.50"], "packings_relaxed_with_the_potential": 236, "DFT's_other_packings_above_it_eV_per_molecule": [0.04, 0.14]}], "between_the_densities": {"molecules_per_nm²_with_the_lowest_energy_per_molecule": {"rev-vdW-DF2": 3.19, "r²SCAN+rVV10": 3.19, "optB88-vdW": 3.19, "BEEF-vdW": 3.19}, "one_density_is_within_0.05_eV_of_the_lowest_in_every_method": true, "energy_of_each_added_molecule_eV": {"from 3.19 to 3.99 per nm²": {"rev-vdW-DF2": -2.5, "r²SCAN+rVV10": -2.6, "optB88-vdW": -2.6, "BEEF-vdW": -1.8}}, "note": "An added molecule's energy is a small difference between two layers, which magnifies their errors several times."}, "structure_of_one_layer": {"molecules_per_nm²": 3.99, "cell_Å": [[5.954, 0.0, 0.0], [0.0, 8.42, 0.0], [0.0, 0.0, 36.0]], "atoms_Å": ["Ru 2.98 6.31 1.00 held", "Al 4.47 0.00 1.00 held", "Ru 2.98 0.00 3.10 held", "Al 4.47 2.10 3.10 held", "Ru 2.96 2.10 5.22", "Al 4.46 4.20 5.21", "Ru 2.93 4.21 7.35", "Al 4.45 6.27 7.41", "Ru 2.98 2.10 1.00 held", "Al 4.47 4.21 1.00 held", "Ru 2.98 4.21 3.10 held", "Al 4.47 6.31 3.10 held", "Ru 3.00 6.31 5.22", "Al 4.46 0.01 5.20", "Ru 3.02 0.00 7.35", "Al 4.46 2.14 7.26", "Ru 0.00 6.31 1.00 held", "Al 1.49 0.00 1.00 held", "Ru 0.00 0.00 3.10 held", "Al 1.49 2.10 3.10 held", "Ru 0.02 2.11 5.23", "Al 1.49 4.22 5.21", "Ru 0.01 4.21 7.31", "Al 1.50 6.35 7.26", "Ru 0.00 2.10 1.00 held", "Al 1.49 4.21 1.00 held", "Ru 0.00 4.21 3.10 held", "Al 1.49 6.31 3.10 held", "Ru -0.02 6.32 5.23", "Al 1.50 -0.01 5.21", "Ru -0.01 0.00 7.31", "Al 1.50 2.06 7.41", "O 6.07 -4.08 9.62", "P 7.37 -4.77 10.04", "O 8.69 -4.20 9.55", "O 7.33 -6.29 9.47", "C 7.41 -5.00 11.82", "C 6.32 -4.65 12.64", "C 6.35 -4.96 14.00", "C 7.46 -5.61 14.57", "C 8.55 -5.93 13.74", "C 8.53 -5.63 12.38", "C 7.46 -5.97 16.01", "C 8.24 -7.06 16.48", "C 8.24 -7.41 17.83", "C 7.47 -6.69 18.74", "C 6.70 -5.62 18.30", "C 6.70 -5.26 16.95", "H 6.65 -7.03 9.76", "H 5.44 -4.17 12.20", "H 5.48 -4.71 14.61", "H 9.44 -6.41 14.16", "H 9.38 -5.90 11.75", "H 8.82 -7.65 15.77", "H 8.85 -8.26 18.16", "H 7.48 -6.96 19.80", "H 6.09 -5.04 19.00", "H 6.11 -4.40 16.63", "O 3.22 0.01 9.55", "P 4.54 -0.56 10.04", "O 5.84 0.13 9.62", "O 4.58 -2.08 9.48", "C 4.51 -0.78 11.82", "C 5.60 -0.43 12.63", "C 5.57 -0.73 13.99", "C 4.47 -1.39 14.58", "C 3.37 -1.70 13.75", "C 3.39 -1.41 12.39", "C 4.47 -1.76 16.01", "C 3.70 -2.85 16.47", "C 3.71 -3.21 17.82", "C 4.48 -2.49 18.74", "C 5.26 -1.42 18.29", "C 5.25 -1.05 16.95", "H 5.25 -2.82 9.76", "H 6.48 0.05 12.19", "H 6.44 -0.49 14.60", "H 2.49 -2.19 14.17", "H 2.54 -1.68 11.76", "H 3.11 -3.44 15.77", "H 3.11 -4.06 18.15", "H 4.49 -2.77 19.79", "H 5.86 -0.84 19.00", "H 5.83 -0.18 16.63"]}, "run_times": ["rev-vdW-DF2 relaxation of a molecule in VASP, with the learned potential PET-MAD-S choosing the steps, 3 runs (27 atoms): 525 to 1,001 s each on 32 vCPUs (AMD EPYC).", "single points of a molecule in VASP, in rev-vdW-DF2, optB88-vdW, BEEF-vdW (27 atoms): 571 s on 32 vCPUs (AMD EPYC).", "single points of a molecule in VASP, in r²SCAN+rVV10 (27 atoms): 366 s on 32 vCPUs (AMD EPYC).", "rev-vdW-DF2 relaxation of a molecule in VASP, with the learned potential PET-MAD-S choosing the steps (2 atoms): 160 s on 8 vCPUs (AMD EPYC).", "single points of a molecule in VASP, in rev-vdW-DF2, optB88-vdW, BEEF-vdW (2 atoms): 206 s on 8 vCPUs (AMD EPYC).", "single points of a molecule in VASP, in r²SCAN+rVV10 (2 atoms): 183 s on 8 vCPUs (AMD EPYC).", "search over packings with the learned potential PET-MAD-S and D3, 12 runs (56 to 92 atoms): 268 to 794 s each on 32 vCPUs (AMD EPYC, Intel Xeon).", "rev-vdW-DF2 relaxation in VASP, with the learned potential PET-MAD-S choosing the steps, 8 runs (84 to 92 atoms): 1,430 to 3,060 s each on 32 vCPUs (AMD EPYC, Intel Xeon).", "rev-vdW-DF2 relaxation in VASP, with the learned potential PET-MAD-S choosing the steps, 5 runs (32 to 40 atoms): 1,542 to 3,323 s each on 16 vCPUs (AMD EPYC, Intel Xeon).", "single points in VASP, in rev-vdW-DF2, optB88-vdW, BEEF-vdW, 3 runs (84 to 92 atoms): 3,668 to 6,700 s each on 32 vCPUs (AMD EPYC, Intel Xeon).", "single points in VASP, in rev-vdW-DF2, optB88-vdW, BEEF-vdW, 3 runs (32 to 40 atoms): 2,444 to 3,167 s each on 16 vCPUs (AMD EPYC, Intel Xeon).", "single points in VASP, in r²SCAN+rVV10, 4 runs (32 to 92 atoms): 3,124 to 8,547 s each on 32 vCPUs (AMD EPYC).", "single points in VASP, in rev-vdW-DF2, with spin, 2 runs (84 to 92 atoms): 956 to 1,011 s each on 32 vCPUs (AMD EPYC, Intel Xeon)."]}